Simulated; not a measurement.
{"material": "F-43m YNiSb(100) on Fm-3m BaS(100)", "family": "junctions of semiconductors and insulators", "design": {"substrate": "BaS", "film": "YNiSb", "fit": 1}, "method": "One abrupt interface between two stoichiometric slabs in vacuum, at 0 K, with the film strained to the substrate. Indices are on the axes of each space group's standard setting. Each crystal was relaxed beforehand in r²SCAN+rVV10 in VASP. The learned potential PET-MAD ranked its faces and endings, and with D3 chose the arrangement, and but for magnetic metals and some other magnets set the film's thinning and inner displacements and each slab's far face, which DFT holds as they are. r²SCAN+rVV10 in our DFT code (PAW, 480 eV, dipole correction) relaxed up to 6 Å on each side of the interface, and the same atoms of each slab alone, for up to three pairs of endings. The values are those of the pair with the highest work of separation less the cost of its two cuts, which is the potential's less what the bare slabs gain in DFT. Band edges are those of the unstrained bulk crystals in HSE06, plus any spin–orbit shift from r²SCAN in VASP, lined up by the atoms' potentials in each slab's middle, and followed to the interface along any field there.", "check_against_measurements": {"summary": "The valence offsets were compared with published measurements on 103 pairs, whatever face was measured, and the conduction offsets on 40, many of them derived from measured gaps. They were 0.91 and 0.93 eV off (root mean square). Half of the valence offsets were within 0.38 eV, but 19 missed by over 1 eV, and the worst by 3.9 eV. Sorted afterwards, those with a face that is said to be made neutral by a partly filled plane, or with a warning of a field, did no better than predicting no change, and those with a gap of over 6 eV were about 1.2 eV off. The work and the dipole are unchecked. About a fifth of the library was added after this comparison: most of its magnets, ordered alloys and semimetals, every crystal of over 24 atoms, and those with Pr, Nd or a noble gas.", "properties": {"valence offset": {"bar": "missed, with a mean error in a change of 0.92 eV, against a bar of 0.35 and 1.76 for predicting no change", "least_change_taken_as_resolved": "0.95 eV"}, "conduction offset": {"bar": "missed, with a mean error in a change of 0.70 eV, against a bar of 0.35 and 1.42 for predicting no change", "least_change_taken_as_resolved": "0.95 eV"}}}, "known_limit": "Our DFT code often warns that a k-mesh, which is shifted off Γ, lacks the crystal's symmetry. For 107 bulk crystals with that warning, the HSE06 gaps were within 0.1 eV of VASP's. Its effect on the slabs is untested.", "warnings": ["Nothing tests how far the two crystals would react in time, or whether this interface could be grown. Other faces, endings or oxygen contents can give very different values."], "caution": "Some of these results are doubtful; see the notes after them.", "substrate": {"formula": "BaS", "space_group": "Fm-3m", "lattice_lengths_A": [6.388, 6.388, 6.388], "face": "(100)", "cells_in_the_ending": 1, "outer_planes_before_relaxing": "BaS, BaS at 3.2 Å", "on_the_relaxed_bare_face": "each element's outermost atom lies at a depth of 0.0 Å for Ba and 0.0 Å for S", "hse06_gap_eV": 3.07, "r2scan_rvv10_gap_without_spin_orbit_coupling_eV": 2.5, "spin_orbit_coupling_included": true, "bare_ionisation_energy_eV": 4.92, "bare_electron_affinity_eV": 1.85}, "film": {"formula": "YNiSb", "space_group": "F-43m", "lattice_lengths_A": [6.312, 6.312, 6.312], "face": "(100)", "cells_in_the_ending": 2, "outer_planes_before_relaxing": "Ni, Y₂Sb₂ at 1.6 Å", "on_the_relaxed_bare_face": "each element's outermost atom lies at a depth of 0.0 Å for Ni, 1.0 Å for Sb and 1.1 Å for Y", "note": "The lattice lengths are the unstrained crystal's, and the bare levels the strained film's.", "hse06_gap_eV": 0.4, "r2scan_rvv10_gap_without_spin_orbit_coupling_eV": 0.4, "spin_orbit_coupling_included": true, "bare_ionisation_energy_eV": 3.87, "bare_electron_affinity_eV": 3.47}, "fit": "2 cells of YNiSb(100) on 2 of BaS(100), with [001] along [001], in 40.8 Å² and 66 atoms; the film is strained by +1.2% and +1.2% in the plane and −0.4% along its normal", "values": {"valence_offset_eV": 2.91, "conduction_offset_eV": 0.25, "work_of_separation_J_per_m2": 1.36, "shortest_distance_across_A": 2.5, "interface_dipole_eV": 1.86, "alignment": "staggered (type II), with the lower conduction edge in BaS and the higher valence edge in YNiSb"}, "standard_errors": {}, "definitions": {"valence_offset_eV": "The film's valence edge less the substrate's.", "conduction_offset_eV": "The film's conduction edge less the substrate's.", "work_of_separation_J_per_m2": "The energy to part the interface into two relaxed slabs, with the film still strained.", "shortest_distance_across_A": "The shortest distance between an atom of the substrate and one of the film.", "interface_dipole_eV": "How far joining raises the film's levels against the substrate's, from where a common vacuum level puts them."}, "search": ["the learned potential PET-MAD, with D3's dispersion, relaxed 32 placings, and has a work of separation of 1.41 J/m² for this one", "BaS ends, before relaxing and in one cell of its face, in BaS, BaS at 3.2 Å", "YNiSb(100) is made neutral by a partly filled outer plane, and ends, before relaxing and in 2 cells of its face, in Ni, Y₂Sb₂ at 1.6 Å"], "other_endings": [], "bonding": "shortest distance across 2.50 Å (Ni–S, the film's atom first); contacts within 1.17 times their covalent radii and 0.7 Å of both atoms' shortest: Ni–S 4.9 per nm² at 2.50–2.51 Å, Y–S 4.9 per nm² at 2.85 Å, Ni–Ba 4.9 per nm² at 3.06 Å, Sb–Ba 4.9 per nm² at 3.35 Å", "structure": {"cell_A": [[4.517, 4.517, 0.0], [-4.517, 4.517, 0.0], [0.0, 0.0, 53.76]], "symbols": "Ba S Ba S Ba S Ba S Ba S Ba S Ba S Ba S Ba S Ba S Ba S Ba S Ni Y Sb Y Sb Ni Ni Y Sb Y Sb Ni Ni Y Sb Y Sb Ni Ni Y Sb Y Sb Ni Ni Y Sb Y Sb Ni Ni Y Sb Y Sb Ni Ni Y Sb Y Sb Ni", "substrate_atoms": 24, "positions_from_the_learned_potential_A": [[-2.26, 6.78, 7.36], [-4.51, 4.52, 7.37], [0.0, 0.0, 10.5], [2.26, 2.26, 10.5], [2.26, 2.26, 13.71], [0.0, 0.0, 13.71], [0.0, 0.0, 16.91], [2.26, 2.26, 16.91], [2.21, 2.25, 20.07], [-0.01, 8.99, 20.1], [-0.01, 8.82, 23.21], [1.99, 2.23, 23.55], [-2.26, 2.26, 7.36], [0.0, 4.52, 7.37], [0.0, 4.52, 10.5], [-2.26, 2.26, 10.5], [2.26, 6.78, 13.71], [0.0, 4.52, 13.71], [0.0, 4.52, 16.91], [2.26, 6.78, 16.91], [-2.22, 2.25, 20.07], [-0.01, 4.56, 20.1], [-0.01, 4.68, 23.21], [-2.01, 2.24, 23.55], [2.24, 4.48, 46.4], [-2.27, 2.32, 45.27], [-0.01, 4.49, 45.32], [-2.27, 6.66, 45.27], [-0.03, 9.01, 45.32], [-0.02, 6.74, 43.71], [-0.02, 2.23, 43.71], [-0.02, 9.0, 42.16], [-2.27, 6.73, 42.16], [-0.01, 4.48, 42.16], [2.24, 6.75, 42.15], [2.24, 4.48, 40.6], [-2.28, 4.48, 40.6], [2.24, 6.74, 39.03], [-0.02, 4.48, 39.03], [-2.28, 6.74, 39.03], [-0.02, 9.0, 39.03], [-0.02, 6.74, 37.45], [-0.02, 2.22, 37.45], [-0.02, 9.0, 35.88], [-2.28, 6.74, 35.88], [-0.02, 4.48, 35.88], [2.24, 6.74, 35.88], [2.24, 4.48, 34.31], [-2.28, 4.48, 34.31], [2.24, 6.74, 32.74], [-0.02, 4.48, 32.74], [-2.28, 6.74, 32.74], [-0.02, 9.0, 32.74], [-0.02, 6.74, 31.16], [-0.02, 2.22, 31.16], [-0.02, 9.01, 29.63], [-2.27, 6.74, 29.58], [-0.02, 4.48, 29.63], [2.23, 6.74, 29.58], [2.24, 4.49, 28.03], [-2.28, 4.49, 28.03], [2.13, 6.75, 26.38], [-0.02, 4.4, 26.55], [-2.17, 6.75, 26.38], [-0.02, 0.06, 26.55], [-0.02, 2.23, 25.04]], "relaxed_positions_A": [[-2.26, 6.78, 7.36], [-4.51, 4.52, 7.37], [0.0, 0.0, 10.5], [2.26, 2.26, 10.5], [2.26, 2.26, 13.71], [0.0, 0.0, 13.71], [0.0, 0.0, 16.91], [2.26, 2.26, 16.91], [2.21, 2.25, 20.09], [-0.0, 8.99, 20.08], [-0.01, 8.82, 23.21], [1.99, 2.24, 23.52], [-2.26, 2.26, 7.36], [0.0, 4.52, 7.37], [0.0, 4.52, 10.5], [-2.26, 2.26, 10.5], [2.26, 6.78, 13.71], [0.0, 4.52, 13.71], [0.0, 4.52, 16.91], [2.26, 6.78, 16.91], [-2.22, 2.25, 20.09], [-0.0, 4.55, 20.08], [-0.01, 4.69, 23.21], [-2.01, 2.24, 23.52], [2.24, 4.49, 46.4], [-2.27, 2.33, 45.28], [-0.01, 4.5, 45.33], [-2.27, 6.66, 45.28], [-0.02, 9.01, 45.33], [-0.02, 6.75, 43.72], [-0.02, 2.23, 43.72], [-0.02, 9.01, 42.17], [-2.27, 6.74, 42.16], [-0.01, 4.49, 42.17], [2.24, 6.76, 42.16], [2.24, 4.49, 40.61], [-2.27, 4.49, 40.61], [2.24, 6.75, 39.03], [-0.02, 4.49, 39.03], [-2.27, 6.75, 39.03], [-0.02, 9.01, 39.03], [-0.02, 6.75, 37.46], [-0.02, 2.23, 37.46], [-0.02, 9.01, 35.89], [-2.27, 6.75, 35.89], [-0.02, 4.49, 35.89], [2.24, 6.75, 35.89], [2.24, 4.49, 34.32], [-2.27, 4.49, 34.32], [2.24, 6.75, 32.74], [-0.02, 4.49, 32.74], [-2.27, 6.75, 32.74], [-0.02, 9.01, 32.74], [-0.02, 6.75, 31.17], [-0.02, 2.23, 31.17], [-0.02, 9.01, 29.63], [-2.26, 6.75, 29.58], [-0.02, 4.48, 29.63], [2.23, 6.75, 29.58], [2.24, 4.49, 28.03], [-2.27, 4.49, 28.03], [2.13, 6.75, 26.35], [-0.02, 4.39, 26.55], [-2.16, 6.75, 26.35], [-0.02, 0.07, 26.55], [-0.02, 2.23, 25.04]], "largest_force_eV_per_A": 0.027}, "notes_on_the_results": {"warnings": ["YNiSb's bare levels, and so the dipole, are those of its partly filled plane, and may be far from a real surface's. So may the line-up, where the crystals hardly bond."]}, "run_times": ["structure search with the learned potential PET-MAD and D3 (66 atoms): 101 s on 16 vCPUs (AMD EPYC).", "r²SCAN+rVV10 potentials and edges of a bulk crystal in our DFT code, 2 runs (2 to 3 atoms): 5 to 7 s each on 16 vCPUs (AMD EPYC, Intel Xeon).", "HSE06 band edges of a bulk crystal in our DFT code, 2 runs (2 to 3 atoms): 7 to 8 s each on 16 vCPUs (AMD EPYC).", "r²SCAN+rVV10 relaxation of a slab in our DFT code, 3 runs (24 to 66 atoms): 56 to 294 s each on 16 vCPUs (AMD EPYC, Intel Xeon).", "r²SCAN+rVV10 single point of a slab in our DFT code, 3 runs (24 to 66 atoms): 31 to 144 s each on 16 vCPUs (Intel Xeon)."]}